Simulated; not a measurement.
{"material": "P-6m2 MoC(10-10) on P6₃/mmc CuAlO₂(10-10)", "family": "metals on semiconductors and insulators", "design": {"substrate": "CuAlO2 P6_3/mmc", "film": "MoC", "fit": 1}, "method": "One abrupt interface between two stoichiometric slabs in vacuum, at 0 K, with the film strained to the substrate. Indices are on the axes of each space group's standard setting. Each crystal was relaxed beforehand in r²SCAN+rVV10 in VASP. The learned potential PET-MAD ranked its faces and endings, and with D3 chose the arrangement, and but for magnetic metals and some other magnets set the film's thinning and inner displacements and each slab's far face, which DFT holds as they are. r²SCAN+rVV10 in our DFT code (PAW, 480 eV, dipole correction) relaxed up to 6 Å on each side of the interface, and the same atoms of each slab alone, for up to three pairs of endings. The values are those of the pair with the highest work of separation less the cost of its two cuts, which is the potential's less what the bare slabs gain in DFT. Band edges are those of the unstrained bulk crystals in HSE06, plus any spin–orbit shift from r²SCAN in VASP, lined up by the atoms' potentials in each slab's middle, and followed to the interface along any field there.", "check_against_measurements": {"summary": "The barriers were compared with published measurements on 249 pairs, whatever face was measured and with a pair's two barriers related by its measured gap, and were 0.45 eV off for electrons and 0.53 for holes (root mean square), with the largest misses on wide gaps. Their differences between two substrates under one metal beat predicting none, though for electrons only narrowly without the gaps of over 5 eV, but those between two metals on one substrate didn't: they were 0.44 eV off against 0.38, though 70% of those measured at 0.2 eV or more had the right sign. The works were compared with those of 62 pairs, mostly from liquid drops on ceramics or glass and then raised by 28% (the median by which the solid metals' calculated surface energies exceed their liquids' measured surface tensions), and were 0.76 J/m² too high on average, most of all on nitrides, SiC and diamond, and their differences were worse than predicting none (1.04 against 0.54 J/m²). The dipole is unchecked. Where two metals' barriers were calculated to differ by 0.65 eV or more, the measured difference was typically a third of that, so a ranking of metals is the calculation's, and may not hold in real contacts. The 25 electron barriers that were calculated at 0.6 eV or less, with 1.5 eV or more for holes, were 0.5 eV too low on average. About a fifth of the library was added after this comparison: most of its magnets, ordered alloys and semimetals, every crystal of over 24 atoms, and those with Pr, Nd or a noble gas. Eleven electron barriers with those metals, seven of them Cr's, were then 0.77 eV off, or 0.43 without Cr on BN, which was 2.2 eV too low. Three more were stopped unfinished.", "properties": {"electron barrier": {"bar": "missed, with an error in a change of substrate of 0.63 eV, against a bar of 0.40 and 1.31 for predicting no change", "least_change_taken_as_resolved": "0.65 eV"}, "hole barrier": {"bar": "missed, with an error in a change of substrate of 0.80 eV, against a bar of 0.40 and 1.71 for predicting no change", "least_change_taken_as_resolved": "0.8 eV"}}, "failed": {"a barrier's change between two metals on one substrate": "an error of 0.44 eV, against a bar of 0.40 and 0.38 for predicting no change", "work of separation": "an error in a change of 1.04 J/m², against a bar of 0.45 and 0.54 for predicting no change"}}, "known_limit": "Against measurements of liquid metals on crystals with a gap, this method's works of separation did worse than predicting no change. They are those of ideal, clean faces, and can be many times the measured ones, above all on diamond, SiC and nitrides.", "warnings": ["Nothing tests how far the two crystals would react in time, or whether this interface could be grown. Other faces, endings or oxygen contents can give very different values."], "substrate": {"formula": "CuAlO2", "space_group": "P6_3/mmc", "lattice_lengths_A": [2.834, 2.834, 11.297], "face": "(10-10)", "cells_in_the_ending": 1, "outer_planes_before_relaxing": "CuO₂, Al₂ at 0.8 Å, CuO₂ at 1.6 Å, CuO₂ at 2.5 Å", "on_the_relaxed_bare_face": "each element's outermost atom lies at a depth of 0.0 Å for Cu, 0.0 Å for O and 0.8 Å for Al", "hse06_gap_eV": 3.5, "r2scan_rvv10_gap_without_spin_orbit_coupling_eV": 2.26, "spin_orbit_coupling_included": true, "bare_ionisation_energy_eV": 6.17, "bare_electron_affinity_eV": 2.67}, "film": {"formula": "MoC", "space_group": "P-6m2", "lattice_lengths_A": [2.909, 2.909, 2.82], "face": "(10-10)", "cells_in_the_ending": 1, "outer_planes_before_relaxing": "C, Mo at 0.8 Å, C at 2.5 Å", "on_the_relaxed_bare_face": "each element's outermost atom lies at a depth of 0.0 Å for C and 0.6 Å for Mo", "note": "The lattice lengths are the unstrained crystal's, and the bare levels the strained film's.", "bare_work_function_eV": 5.45}, "fit": "4 cells of MoC(10-10) on 1 of CuAlO₂(10-10), with [1-210] along [1-210], in 32.0 Å² and 104 atoms; the film is strained by +0.2% and −2.6% in the plane and +0.7% along its normal", "values": {"electron_barrier_eV": 2.16, "hole_barrier_eV": 1.34, "work_of_separation_J_per_m2": 1.0, "shortest_distance_across_A": 2.21, "interface_dipole_eV": 0.62}, "standard_errors": {}, "definitions": {"electron_barrier_eV": "The substrate's conduction edge less the Fermi level.", "hole_barrier_eV": "The Fermi level less the substrate's valence edge.", "work_of_separation_J_per_m2": "The energy to part the interface into two relaxed slabs, with the film still strained.", "shortest_distance_across_A": "The shortest distance between an atom of the substrate and one of the film.", "interface_dipole_eV": "How far joining raises the film's levels against the substrate's, from where a common vacuum level puts them."}, "search": ["the learned potential PET-MAD, with D3's dispersion, relaxed 32 placings, and has a work of separation of 0.94 J/m² for this one", "CuAlO₂ ends, before relaxing and in one cell of its face, in CuO₂, Al₂ at 0.8 Å, CuO₂ at 1.6 Å, CuO₂ at 2.5 Å", "MoC ends, before relaxing and in one cell of its face, in C, Mo at 0.8 Å, C at 2.5 Å"], "other_endings": [], "bonding": "shortest distance across 2.21 Å (C–Al, the film's atom first); contacts within 1.17 times their covalent radii and 0.7 Å of both atoms' shortest: C–Al 6.2 per nm² at 2.21–2.22 Å, Mo–O 6.2 per nm² at 2.30–2.31 Å, C–Cu 6.2 per nm² at 2.32 Å, Mo–Cu 6.2 per nm² at 2.84 Å", "structure": {"cell_A": [[2.834, 0.0, 0.0], [0.0, 11.297, 0.0], [0.0, 0.0, 44.8]], "symbols": "Cu O O Al Al Cu O O Cu O O Al Al Cu O O Cu O O Al Al Cu O O Cu O O Al Al Cu O O Cu O O Al Al Cu O O Cu O O Al Al Cu O O Cu O O Al Al Cu O O Cu O O Al Al Cu O O Mo C Mo C Mo C Mo C Mo C Mo C Mo C Mo C Mo C Mo C Mo C Mo C Mo C Mo C Mo C Mo C Mo C Mo C Mo C Mo C", "substrate_atoms": 64, "positions_from_the_learned_potential_A": [[0.0, 2.82, 6.79], [2.83, 0.96, 6.82], [2.83, 4.68, 6.82], [1.42, 0.2, 7.64], [1.42, 5.44, 7.64], [2.83, 8.47, 8.45], [2.83, 10.34, 8.35], [2.83, 6.6, 8.35], [1.42, 2.82, 9.33], [1.42, 0.97, 9.33], [1.42, 4.68, 9.33], [2.83, 11.27, 10.09], [2.83, 5.67, 10.09], [1.42, 8.47, 10.89], [1.42, 10.32, 10.9], [1.42, 6.62, 10.9], [0.0, 2.82, 11.73], [0.0, 0.96, 11.73], [2.83, 4.69, 11.73], [1.42, 0.0, 12.55], [1.42, 5.65, 12.55], [2.83, 8.47, 13.37], [2.83, 10.33, 13.37], [2.83, 6.61, 13.37], [1.42, 2.82, 14.19], [1.42, 0.96, 14.19], [1.42, 4.69, 14.19], [0.0, 0.0, 15.0], [0.0, 5.65, 15.0], [1.42, 8.47, 15.82], [1.42, 10.33, 15.82], [1.42, 6.61, 15.82], [0.0, 2.82, 16.64], [0.0, 0.96, 16.64], [0.0, 4.69, 16.64], [1.42, 0.0, 17.46], [1.42, 5.65, 17.46], [2.83, 8.47, 18.28], [2.83, 10.33, 18.28], [2.83, 6.61, 18.28], [1.42, 2.82, 19.09], [1.42, 0.96, 19.09], [1.42, 4.69, 19.09], [0.0, 0.0, 19.91], [0.0, 5.65, 19.91], [1.42, 8.49, 20.73], [1.42, 10.34, 20.74], [1.42, 6.62, 20.71], [0.0, 2.82, 21.57], [0.0, 0.97, 21.58], [2.83, 4.67, 21.53], [1.42, 0.02, 22.43], [1.42, 5.64, 22.32], [0.0, 8.51, 23.16], [0.0, 10.36, 23.22], [2.83, 6.63, 23.08], [1.42, 2.83, 24.11], [1.42, 0.99, 24.14], [1.42, 4.68, 24.01], [0.0, 0.01, 24.98], [0.0, 5.76, 24.71], [1.41, 8.44, 25.56], [1.42, 10.28, 25.57], [1.42, 6.58, 25.46], [1.43, 7.51, 38.01], [0.01, 8.92, 37.28], [0.01, 7.51, 35.56], [1.43, 8.92, 34.7], [1.43, 7.51, 33.02], [0.02, 8.92, 32.17], [0.01, 7.52, 30.52], [1.43, 8.95, 29.65], [1.43, 7.5, 28.07], [0.01, 8.82, 27.31], [1.43, 10.33, 38.01], [0.01, 0.44, 37.28], [0.01, 10.33, 35.56], [1.43, 0.44, 34.7], [1.43, 10.33, 33.02], [0.02, 0.44, 32.17], [0.01, 10.35, 30.44], [1.43, 0.44, 29.56], [1.43, 10.36, 27.82], [0.01, 0.55, 27.08], [1.43, 1.86, 38.01], [0.01, 3.27, 37.28], [0.01, 1.86, 35.56], [1.43, 3.27, 34.7], [1.43, 1.86, 33.02], [0.02, 3.27, 32.17], [0.01, 1.84, 30.47], [1.43, 3.24, 29.65], [1.43, 1.88, 27.87], [0.01, 3.31, 27.21], [1.43, 4.68, 38.01], [0.01, 6.09, 37.28], [0.01, 4.68, 35.56], [1.43, 6.09, 34.7], [1.43, 4.68, 33.02], [0.02, 6.09, 32.17], [0.01, 4.67, 30.53], [1.43, 6.08, 29.77], [1.43, 4.62, 28.01], [0.01, 6.04, 27.63]], "relaxed_positions_A": [[0.0, 2.82, 6.79], [2.83, 0.96, 6.82], [2.83, 4.68, 6.82], [1.42, 0.2, 7.64], [1.42, 5.44, 7.64], [2.83, 8.47, 8.45], [2.83, 10.34, 8.35], [2.83, 6.6, 8.35], [1.42, 2.82, 9.33], [1.42, 0.97, 9.33], [1.42, 4.68, 9.33], [2.83, 11.27, 10.09], [2.83, 5.67, 10.09], [1.42, 8.47, 10.89], [1.42, 10.32, 10.9], [1.42, 6.62, 10.9], [0.0, 2.82, 11.73], [0.0, 0.96, 11.73], [2.83, 4.69, 11.73], [1.42, 0.0, 12.55], [1.42, 5.65, 12.55], [2.83, 8.47, 13.37], [2.83, 10.33, 13.37], [2.83, 6.61, 13.37], [1.42, 2.82, 14.19], [1.42, 0.96, 14.19], [1.42, 4.69, 14.19], [0.0, 0.0, 15.0], [0.0, 5.65, 15.0], [1.42, 8.47, 15.82], [1.42, 10.33, 15.82], [1.42, 6.61, 15.82], [0.0, 2.82, 16.64], [0.0, 0.96, 16.64], [0.0, 4.69, 16.64], [1.42, 0.0, 17.46], [1.42, 5.65, 17.46], [2.83, 8.47, 18.28], [2.83, 10.33, 18.28], [2.83, 6.61, 18.28], [1.42, 2.82, 19.09], [1.42, 0.96, 19.09], [1.42, 4.69, 19.09], [0.0, 0.0, 19.91], [0.0, 5.65, 19.91], [1.42, 8.47, 20.72], [1.42, 10.33, 20.72], [1.42, 6.61, 20.73], [-0.0, 2.82, 21.56], [-0.0, 0.97, 21.56], [2.83, 4.67, 21.55], [1.42, 0.0, 22.38], [1.42, 5.62, 22.38], [-0.0, 8.46, 23.07], [-0.0, 10.33, 23.13], [2.83, 6.58, 23.14], [1.42, 2.8, 24.06], [1.42, 0.95, 24.09], [1.42, 4.65, 24.08], [-0.0, -0.07, 24.86], [-0.0, 5.67, 24.86], [1.42, 8.44, 25.26], [1.42, 10.2, 25.4], [1.42, 6.69, 25.41], [1.41, 7.02, 37.81], [-0.0, 8.43, 37.08], [-0.0, 7.02, 35.36], [1.42, 8.43, 34.51], [1.42, 7.02, 32.82], [0.0, 8.43, 31.97], [-0.0, 7.03, 30.27], [1.42, 8.43, 29.4], [1.42, 6.96, 27.69], [-0.0, 8.44, 27.1], [1.41, 9.85, 37.81], [-0.0, -0.04, 37.08], [-0.0, 9.85, 35.36], [1.42, -0.04, 34.51], [1.42, 9.85, 32.82], [0.0, -0.04, 31.97], [-0.0, 9.84, 30.27], [1.42, -0.05, 29.45], [1.42, 9.91, 27.69], [-0.0, 0.1, 27.07], [1.41, 1.37, 37.81], [-0.0, 2.78, 37.08], [-0.0, 1.38, 35.36], [1.42, 2.78, 34.51], [1.42, 1.38, 32.82], [0.0, 2.78, 31.97], [-0.0, 1.37, 30.31], [1.42, 2.79, 29.5], [1.42, 1.41, 27.8], [-0.0, 2.79, 27.14], [1.41, 4.2, 37.81], [-0.0, 5.61, 37.08], [-0.0, 4.2, 35.36], [1.42, 5.61, 34.51], [1.42, 4.2, 32.82], [0.0, 5.61, 31.97], [-0.0, 4.2, 30.31], [1.42, 5.63, 29.44], [1.42, 4.16, 27.8], [-0.0, 5.47, 27.07]], "largest_force_eV_per_A": 0.015}, "run_times": ["structure search with the learned potential PET-MAD and D3 (104 atoms): 168 s on 16 vCPUs (AMD EPYC).", "r²SCAN+rVV10 potentials and edges of a bulk crystal in our DFT code (8 atoms): 6 s on 16 vCPUs (Intel Xeon).", "HSE06 band edges of a bulk crystal in our DFT code (8 atoms): 10 s on 16 vCPUs (Intel Xeon).", "r²SCAN+rVV10 relaxation of a slab in our DFT code, 4 runs (40 to 104 atoms): 46 to 800 s each on 16 vCPUs (AMD EPYC, Intel Xeon).", "r²SCAN+rVV10 single point of a slab in our DFT code, 3 runs (40 to 104 atoms): 18 to 435 s each on 16 vCPUs (AMD EPYC)."]}